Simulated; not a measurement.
{"material": "amorphous Si₇₅Y₂₅ oxynitride with 15% N", "family": "silicate, aluminate and oxynitride glasses", "design": {"Al": 0, "Mg": 0, "Sr": 0, "La": 0, "Y": 25, "Sc": 0, "Ta": 0, "Ti": 0, "nitrogen": 15}, "nominal_atomic_percent": {"Si": 27.33, "Y": 9.11, "O": 54.02, "N": 9.53}, "method": "One small cell of this glass, which a learned potential quenched from the melt. r²SCAN in the DFT code relaxed the atoms without spin, in a cell whose volume the potential had set, and HSE06 was run on the result. A gap lies between a cell's highest filled and lowest empty levels at Γ, so tail and defect states count. The formation energy is from the elements' crystals and O₂ and N₂ molecules, with no correction. The quench is many orders of magnitude faster than any real melt's, and the glass has no hydrogen or pores, so a deposited film may be denser or lighter. This composition may crystallise, unmix or lose nitrogen when it is really melted.", "check_against_measurements": "None of these values has been checked against measurements.", "atoms_in_the_cell": {"N": 7, "O": 42, "Si": 21, "Y": 7}, "shows_crystalline_order": false, "formation_energy_ev_per_atom": -2.8, "r2scan_gap_ev": 3.876, "hse06_gap_ev": 4.775, "relaxation": {"converged": true, "steps": 10, "energy_change_ev": -0.182, "largest_force_left_ev_per_angstrom": 0.047}, "structure_from_the_learned_potential": {"cubic_cell_side_angstrom": 10.163, "positions_angstrom": {"N": [[0.237, 1.73, 5.63], [0.46, 8.459, 1.849], [3.936, 6.88, 9.26], [6.082, 1.52, 6.126], [2.331, 4.565, 8.386], [0.571, 9.297, 6.624], [6.264, 9.815, 8.248]], "O": [[6.225, 0.858, 3.463], [0.632, 4.224, 6.381], [7.372, 9.594, 0.842], [6.16, 8.918, 5.767], [8.796, 7.51, 7.903], [0.196, 0.848, 0.468], [3.382, 9.664, 8.066], [0.475, 8.733, 9.266], [9.087, 6.807, 0.28], [1.824, 3.944, 3.062], [2.409, 5.616, 0.863], [1.158, 7.491, 4.288], [8.059, 4.391, 4.409], [3.42, 1.653, 9.556], [3.788, 1.474, 4.671], [6.713, 7.496, 9.459], [1.867, 2.155, 7.685], [4.095, 2.074, 1.896], [2.44, 9.637, 0.511], [4.129, 3.982, 9.825], [5.19, 5.362, 2.016], [3.496, 6.689, 3.521], [6.351, 4.21, 6.45], [0.123, 5.611, 2.192], [5.851, 5.924, 4.573], [8.382, 7.336, 2.847], [8.472, 2.917, 0.355], [9.483, 9.59, 4.216], [5.659, 3.312, 4.055], [2.591, 5.761, 5.799], [4.834, 9.444, 0.152], [8.307, 0.219, 6.501], [6.748, 2.819, 8.594], [5.447, 7.878, 2.592], [4.303, 2.884, 7.435], [9.411, 2.888, 8.094], [1.851, 9.958, 3.768], [0.873, 3.451, 0.668], [7.999, 5.095, 8.907], [0.975, 6.726, 7.57], [9.865, 2.201, 2.616], [3.331, 8.265, 5.746]], "Si": [[9.521, 7.041, 1.802], [0.768, 9.48, 0.478], [9.869, 2.316, 1.021], [5.88, 2.831, 7.185], [8.132, 6.717, 9.157], [0.673, 8.879, 3.545], [1.357, 4.666, 1.684], [0.462, 2.669, 7.024], [1.65, 5.364, 7.072], [9.706, 0.141, 5.75], [5.126, 6.412, 3.222], [3.155, 2.994, 8.579], [0.162, 8.14, 7.766], [6.466, 9.182, 9.764], [8.193, 3.476, 8.982], [6.54, 4.463, 4.86], [5.411, 1.708, 4.538], [3.286, 5.397, 9.545], [2.642, 7.102, 4.869], [3.571, 0.069, 9.553], [6.718, 10.149, 6.674]], "Y": [[3.682, 7.678, 1.151], [7.184, 9.155, 3.006], [4.816, 8.024, 7.451], [2.416, 1.75, 2.918], [5.507, 3.34, 1.363], [9.985, 3.671, 4.228], [2.529, 0.244, 6.134]]}}, "structure_relaxed_by_dft": {"cubic_cell_side_angstrom": 10.163, "positions_angstrom": {"N": [[0.296, 1.742, 5.589], [0.479, 8.449, 1.835], [3.972, 6.84, 9.286], [6.112, 1.563, 6.127], [2.368, 4.569, 8.385], [0.553, 9.291, 6.607], [6.342, 9.726, 8.202]], "O": [[6.145, 0.953, 3.393], [0.636, 4.234, 6.402], [7.364, 9.576, 0.872], [6.17, 9.015, 5.654], [8.805, 7.48, 7.878], [0.235, 0.853, 0.552], [3.456, 9.595, 8.034], [0.407, 8.782, 9.246], [9.104, 6.822, 0.269], [1.769, 4.04, 3.136], [2.402, 5.617, 0.873], [1.129, 7.49, 4.304], [7.948, 4.407, 4.289], [3.531, 1.618, 9.485], [3.775, 1.46, 4.769], [6.736, 7.473, 9.449], [1.913, 2.148, 7.69], [3.832, 2.061, 1.934], [2.45, 9.6, 0.413], [4.112, 3.941, 9.864], [5.14, 5.274, 2.057], [3.445, 6.683, 3.487], [6.398, 4.264, 6.454], [0.088, 5.621, 2.196], [5.781, 5.958, 4.594], [8.388, 7.383, 2.851], [8.529, 2.888, 0.331], [9.493, 9.612, 4.186], [5.533, 3.344, 4.114], [2.57, 5.739, 5.777], [4.869, 9.421, 0.123], [8.317, 0.269, 6.428], [6.807, 2.807, 8.567], [5.441, 7.817, 2.558], [4.352, 2.986, 7.434], [9.446, 2.845, 8.06], [1.878, 9.918, 3.75], [0.901, 3.457, 0.719], [8.063, 5.074, 8.897], [1.036, 6.756, 7.597], [9.83, 2.271, 2.657], [3.363, 8.208, 5.729]], "Si": [[9.51, 7.064, 1.801], [0.779, 9.48, 0.462], [9.902, 2.328, 1.062], [5.925, 2.874, 7.179], [8.151, 6.701, 9.152], [0.678, 8.875, 3.53], [1.352, 4.694, 1.716], [0.518, 2.66, 7.007], [1.667, 5.37, 7.085], [9.727, 0.161, 5.719], [5.065, 6.377, 3.206], [3.203, 2.997, 8.577], [0.158, 8.135, 7.754], [6.518, 9.166, 9.753], [8.249, 3.454, 8.966], [6.47, 4.494, 4.848], [5.383, 1.724, 4.57], [3.299, 5.37, 9.576], [2.621, 7.08, 4.852], [3.614, 0.036, 9.517], [6.74, 0.012, 6.639]], "Y": [[3.657, 7.694, 1.107], [7.109, 9.159, 3.093], [4.911, 7.965, 7.44], [2.296, 1.842, 3.18], [5.374, 3.206, 1.504], [9.912, 3.784, 4.231], [2.559, 0.127, 6.152]]}}, "run_times": ["a learned potential's quench at 7 K/ps in LAMMPS, 4 melts to a run, 4 runs (398 atoms): 3,174 to 5,053 s each on 4 vCPUs (AMD EPYC).", "a learned potential's quench of 6 small cells in LAMMPS (77 atoms): 243 s on 4 vCPUs (AMD EPYC).", "r²SCAN relaxation, 6 runs (77 to 82 atoms): 48 to 93 s each on 16 vCPUs (Intel Xeon).", "r²SCAN single point, 6 runs (77 to 82 atoms): 7 to 13 s each on 16 vCPUs (Intel Xeon).", "HSE06 single point, 6 runs (77 to 82 atoms): 16 to 33 s each on 16 vCPUs (Intel Xeon)."]}